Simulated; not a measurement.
{"series": "Defects on a site of Mg in rock-salt MgO, at the charge +2", "what_changes": "the guest", "about": "These values are gathered from the members' own records, and the series may have further members that aren't given here. A pair of members is compared in the methods that have both. The methods disagree on it if two put it in opposite orders, each by more than any stated margin, and it's otherwise too close to tell if one is within that margin. Signs are counted likewise. A percentage is null where the mean size is within the margin. Agreement between methods doesn't show that they're right.", "quantities": [{"quantity": "the relaxation volume with the Fermi level tied to the conduction band's edge, in Å³", "methods_and_checks": ["Plane-wave PAW DFT, from supercells' stresses, with each method on its own lattice. Against measurements, and as a share of their mean size, HSE06 missed the volumes of 12 dopants in Si, Ge, GaAs and diamond by 20% on average, the pressure shifts of 16 levels in Si, Ge, GaAs and InP by 19%, and the traceless dipoles of 6 defects in Si and diamond by 26%, with every clear sign right. Most of those levels' shifts are largely the band's own. No other host was checked, and so no oxide or nitride."], "members": [{"member": "Cr on a site of Mg", "HSE06": 21.4, "DD-r²SCAN": 21.4, "r²SCAN": 20.8}, {"member": "Ge on a site of Mg", "HSE06": 21.8, "DD-r²SCAN": 21.4, "r²SCAN": 21.2}, {"member": "Hf on a site of Mg", "HSE06": 30.4, "DD-r²SCAN": 30.5, "r²SCAN": 29.5}, {"member": "Hg on a site of Mg", "HSE06": 32.0, "DD-r²SCAN": 31.4, "r²SCAN": 31.6}, {"member": "Mn on a site of Mg", "HSE06": 21.0, "DD-r²SCAN": 20.9, "r²SCAN": 20.3}, {"member": "Nb on a site of Mg", "HSE06": 28.7, "DD-r²SCAN": 28.9, "r²SCAN": 28.2}, {"member": "Os on a site of Mg", "HSE06": 25.8, "DD-r²SCAN": 25.9, "r²SCAN": 25.2}, {"member": "Pb on a site of Mg", "HSE06": 33.6, "DD-r²SCAN": 33.0, "r²SCAN": 33.3}, {"member": "Pt on a site of Mg", "HSE06": 25.5, "DD-r²SCAN": 25.2, "r²SCAN": 25.1}, {"member": "Re on a site of Mg", "HSE06": 26.6, "DD-r²SCAN": 26.7, "r²SCAN": 26.0}, {"member": "Sn on a site of Mg", "HSE06": 29.0, "DD-r²SCAN": 28.6, "r²SCAN": 28.4}, {"member": "Tc on a site of Mg", "HSE06": 25.8, "DD-r²SCAN": 25.9, "r²SCAN": 25.3}, {"member": "Ti on a site of Mg", "HSE06": 23.5, "DD-r²SCAN": 23.6, "r²SCAN": 22.9}, {"member": "Zr on a site of Mg", "HSE06": 30.9, "DD-r²SCAN": 31.1, "r²SCAN": 30.4}, {"member": "vanadium on a site of Mg", "HSE06": 22.3, "DD-r²SCAN": 22.4, "r²SCAN": 21.7}], "agreement": {"margin": 0.7, "all methods": {"on_each_member's_sign": {"agree": 15, "disagree": 0}, "on_each_pair's_order": {"agree": 94, "disagree": 0, "too_close_to_tell": 11}}, "DD-r²SCAN against HSE06": {"on_each_member's_sign": {"agree": 15, "disagree": 0}, "on_each_pair's_order": {"agree": 95, "disagree": 0, "too_close_to_tell": 10}, "mean_difference": -0.0933, "mean_absolute_difference_as_percent_of_the_mean_size": 0.9, "mean_absolute_difference_in_changes_between_members_as_percent_of_their_mean_size": 6.6}, "r²SCAN against HSE06": {"on_each_member's_sign": {"agree": 15, "disagree": 0}, "on_each_pair's_order": {"agree": 96, "disagree": 0, "too_close_to_tell": 9}, "mean_difference": -0.56, "mean_absolute_difference_as_percent_of_the_mean_size": 2.1, "mean_absolute_difference_in_changes_between_members_as_percent_of_their_mean_size": 3.1}}}]}